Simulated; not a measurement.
{"formula": "RaHfSi3O9", "space_group": "P-6c2", "property": "Bader charges", "method": {"name": "r²SCAN, with Bader's analysis of the density", "program": "our DFT code", "known_error": "In our tests on over 100 crystals, our DFT code's and VASP's mean charges of an element differed by 0.01 e in the median, and by about 0.3 e at most, in perchlorates, where our DFT code's match a calculation with all the electrons."}, "notes": ["Sites are numbered by element in the order of the structure's list, and are given only where an element's atoms differ by 0.05 e or more.", "A Bader charge is not an oxidation state: in a salt it's usually smaller, and in an alloy it also counts how the atoms share the space.", "Our own script averages the atoms' charges, and gives any maximum of the density on a bond between two like atoms of a non-metal or metalloid to those atoms.", "The values leave out spin–orbit coupling.", "The remaining notes are on the crystal's structure and ground state.", "Nearly all the compounds of Ra from which the hull is built are copies of like elements' compounds, so a missing competing phase is likelier than usual.", "The gap in r²SCAN is typically 20 to 30% too narrow, by our tests."], "values": {"mean_charges_e": {"Ra": 1.74, "Hf": 2.81, "Si": 3.33, "O": -1.62}, "charges_of_unlike_sites_e": {"O1": -1.7, "O2": -1.58}, "mean_basin_volumes_Å3": {"Ra": 30.3, "Hf": 9.8, "Si": 2.8, "O": 16.8}}, "structure": {"cell": {"a": 6.842, "c": 10.029}, "sites": [["Ra", "2a", 0, 0, 0], ["Hf", "2c", "1/3", "2/3", 0], ["Si", "6k", 0.4494, 0.0534, 0.25], ["O", "6k", 0.421, 0.2788, 0.25], ["O", "12l", 0.0864, 0.4149, 0.117]], "relaxed_in": "r²SCAN", "starting_structure": "a guess, made by putting other elements into another crystal's structure, with its cell estimated from like compounds, by learned potentials and a fit to DFT's volumes"}, "ground_state": {"method": "r²SCAN", "program": "our DFT code", "energy_above_hull_meV_per_atom": 0, "magnetic_order": "none"}, "run_times": {"this_property": ["Our DFT code, r²SCAN single point with Bader charges (28 atoms, 144 k-points): 80 s on 4 vCPUs (Intel Xeon)."]}}